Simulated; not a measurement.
{"material": "P6₃/mmc Cr₂AlC(0001) on P4/nmm TmOI(001)", "family": "metals on semiconductors and insulators", "design": {"substrate": "TmOI", "film": "Cr2AlC", "fit": 1}, "method": "One abrupt interface between two stoichiometric slabs in vacuum, at 0 K, with the film strained to the substrate. Indices are on the axes of each space group's standard setting. Each crystal was relaxed beforehand in r²SCAN+rVV10 in VASP. The learned potential PET-MAD ranked its faces and endings, and with D3 chose the arrangement, and but for magnetic metals and some other magnets set the film's thinning and inner displacements and each slab's far face, which DFT holds as they are. r²SCAN+rVV10 in our DFT code (PAW, 480 eV, dipole correction) relaxed up to 6 Å on each side of the interface, and the same atoms of each slab alone, for up to three pairs of endings. The values are those of the pair with the highest work of separation less the cost of its two cuts, which is the potential's less what the bare slabs gain in DFT. Band edges are those of the unstrained bulk crystals in HSE06, plus any spin–orbit shift from r²SCAN in VASP, lined up by the atoms' potentials in each slab's middle, and followed to the interface along any field there.", "check_against_measurements": {"summary": "The barriers were compared with published measurements on 249 pairs, whatever face was measured and with a pair's two barriers related by its measured gap, and were 0.45 eV off for electrons and 0.53 for holes (root mean square), with the largest misses on wide gaps. Their differences between two substrates under one metal beat predicting none, though for electrons only narrowly without the gaps of over 5 eV, but those between two metals on one substrate didn't: they were 0.44 eV off against 0.38, though 70% of those measured at 0.2 eV or more had the right sign. The works were compared with those of 62 pairs, mostly from liquid drops on ceramics or glass and then raised by 28% (the median by which the solid metals' calculated surface energies exceed their liquids' measured surface tensions), and were 0.76 J/m² too high on average, most of all on nitrides, SiC and diamond, and their differences were worse than predicting none (1.04 against 0.54 J/m²). The dipole is unchecked. Where two metals' barriers were calculated to differ by 0.65 eV or more, the measured difference was typically a third of that, so a ranking of metals is the calculation's, and may not hold in real contacts. The 25 electron barriers that were calculated at 0.6 eV or less, with 1.5 eV or more for holes, were 0.5 eV too low on average. About a fifth of the library was added after this comparison: most of its magnets, ordered alloys and semimetals, every crystal of over 24 atoms, and those with Pr, Nd or a noble gas. Eleven electron barriers with those metals, seven of them Cr's, were then 0.77 eV off, or 0.43 without Cr on BN, which was 2.2 eV too low. Three more were stopped unfinished.", "properties": {"electron barrier": {"bar": "missed, with an error in a change of substrate of 0.63 eV, against a bar of 0.40 and 1.31 for predicting no change", "least_change_taken_as_resolved": "0.65 eV"}, "hole barrier": {"bar": "missed, with an error in a change of substrate of 0.80 eV, against a bar of 0.40 and 1.71 for predicting no change", "least_change_taken_as_resolved": "0.8 eV"}}, "failed": {"a barrier's change between two metals on one substrate": "an error of 0.44 eV, against a bar of 0.40 and 0.38 for predicting no change", "work of separation": "an error in a change of 1.04 J/m², against a bar of 0.45 and 0.54 for predicting no change"}}, "known_limit": "Against measurements of liquid metals on crystals with a gap, this method's works of separation did worse than predicting no change. They are those of ideal, clean faces, and can be many times the measured ones, above all on diamond, SiC and nitrides. Where our DFT code holds a lanthanide's 4f shell in the core, it uses pslibrary's PAW files with an added f projector. That projector was set by agreement with VASP, so a repeat in VASP isn't wholly independent.", "warnings": ["Cr₂AlC is taken to have no magnetic order, and so has no spin here, whether or not r²SCAN would give it a moment.", "The 4f electrons of Tm are held in the core, as for a trivalent atom, by pslibrary's PAW files with an added f projector that was set by agreement with VASP.", "Nothing tests how far the two crystals would react in time, or whether this interface could be grown. Other faces, endings or oxygen contents can give very different values."], "substrate": {"formula": "TmOI", "space_group": "P4/nmm", "lattice_lengths_A": [3.853, 3.853, 9.14], "face": "(001)", "cells_in_the_ending": 1, "outer_planes_before_relaxing": "I, Tm at 1.9 Å, O₂ at 3.0 Å", "on_the_relaxed_bare_face": "each element's outermost atom lies at a depth of 0.0 Å for I, 1.9 Å for Tm and 2.9 Å for O", "hse06_gap_eV": 4.01, "r2scan_rvv10_gap_without_spin_orbit_coupling_eV": 3.72, "spin_orbit_coupling_included": true, "bare_ionisation_energy_eV": 6.48, "bare_electron_affinity_eV": 2.47}, "film": {"formula": "Cr2AlC", "space_group": "P6_3/mmc", "lattice_lengths_A": [2.824, 2.824, 12.603], "face": "(0001)", "cells_in_the_ending": 1, "outer_planes_before_relaxing": "Cr, C at 1.1 Å, Cr at 2.1 Å", "on_the_relaxed_bare_face": "each element's outermost atom lies at a depth of 0.0 Å for Cr, 1.0 Å for C and 4.2 Å for Al", "note": "The lattice lengths are the unstrained crystal's, and the bare levels the strained film's.", "bare_work_function_eV": 4.73}, "fit": "15 cells of Cr₂AlC(0001) on 7 of TmOI(001), with [1-210] along [120], in 103.9 Å² and 204 atoms; the film is strained by +2.1% and −1.8% in the plane and −0.3% along its normal", "values": {"electron_barrier_eV": 0.57, "hole_barrier_eV": 3.45, "work_of_separation_J_per_m2": 0.72, "shortest_distance_across_A": 2.65, "interface_dipole_eV": 1.69}, "standard_errors": {}, "definitions": {"electron_barrier_eV": "The substrate's conduction edge less the Fermi level.", "hole_barrier_eV": "The Fermi level less the substrate's valence edge.", "work_of_separation_J_per_m2": "The energy to part the interface into two relaxed slabs, with the film still strained.", "shortest_distance_across_A": "The shortest distance between an atom of the substrate and one of the film.", "interface_dipole_eV": "How far joining raises the film's levels against the substrate's, from where a common vacuum level puts them."}, "search": ["the learned potential PET-MAD, with D3's dispersion, relaxed 32 placings of 2 pairs of endings, and has a work of separation of 0.53 J/m² for this one", "TmOI ends, before relaxing and in one cell of its face, in I, Tm at 1.9 Å, O₂ at 3.0 Å", "Cr₂AlC ends, before relaxing and in one cell of its face, in Cr, C at 1.1 Å, Cr at 2.1 Å", "the potential has no spin, and was given Y in place of Tm"], "other_endings": ["in the same DFT with Cr₂AlC ending in Al, Cr at 2.1 Å, which ranks 0.44 J/m² behind: electron barrier 1.81 eV, hole barrier 2.21 eV, dipole +0.25 eV and work of separation 0.24 J/m², with a bare work function of 4.52 eV for Cr₂AlC and Al–I nearest across (its joined cell's furthest atom, of Al, moved 0.06 Å)"], "bonding": "shortest distance across 2.65 Å (Cr–I, the film's atom first); contacts within 1.17 times their covalent radii and 0.7 Å of both atoms' shortest: Cr–I 12.5 per nm² at 2.65–3.18 Å", "structure": {"cell_A": [[3.853, 7.705, 0.0], [-11.558, 3.853, 0.0], [0.0, 0.0, 43.2]], "symbols": "I Tm O O Tm I I Tm O O Tm I I Tm O O Tm I I Tm O O Tm I I Tm O O Tm I I Tm O O Tm I I Tm O O Tm I I Tm O O Tm I I Tm O O Tm I I Tm O O Tm I I Tm O O Tm I I Tm O O Tm I I Tm O O Tm I I Tm O O Tm I Al Cr C Cr Al Cr C Cr Al Cr C Cr Al Cr C Cr Al Cr C Cr Al Cr C Cr Al Cr C Cr Al Cr C Cr Al Cr C Cr Al Cr C Cr Al Cr C Cr Al Cr C Cr Al Cr C Cr Al Cr C Cr Al Cr C Cr Al Cr C Cr Al Cr C Cr Al Cr C Cr Al Cr C Cr Al Cr C Cr Al Cr C Cr Al Cr C Cr Al Cr C Cr Al Cr C Cr Al Cr C Cr Al Cr C Cr Al Cr C Cr Al Cr C Cr Al Cr C Cr Al Cr C Cr", "substrate_atoms": 84, "positions_from_the_learned_potential_A": [[-5.78, 3.85, 7.38], [-7.7, 5.78, 9.3], [-7.7, 3.85, 10.41], [-5.78, 5.78, 10.41], [-5.78, 3.85, 11.52], [-7.71, 5.78, 13.42], [-5.78, 3.85, 16.65], [-7.71, 5.78, 18.53], [-7.7, 3.85, 19.7], [-5.78, 5.78, 19.7], [-5.77, 3.85, 20.74], [-7.68, 5.86, 22.87], [-5.78, 7.7, 7.38], [-7.7, 9.63, 9.3], [-7.7, 7.7, 10.41], [-5.78, 9.63, 10.41], [-5.78, 7.71, 11.52], [-7.71, 9.63, 13.42], [-5.78, 7.71, 16.65], [-7.71, 9.63, 18.5], [-7.7, 7.7, 19.66], [-5.78, 9.63, 19.67], [-5.8, 7.72, 20.73], [-7.78, 9.61, 22.62], [-1.93, 3.85, 7.38], [-3.85, 5.78, 9.3], [-3.85, 3.85, 10.41], [-1.93, 5.78, 10.41], [-1.93, 3.85, 11.52], [-3.85, 5.78, 13.42], [-1.93, 3.85, 16.65], [-3.85, 5.79, 18.53], [-3.85, 3.86, 19.66], [-1.93, 5.78, 19.68], [-1.92, 3.84, 20.72], [-3.84, 5.69, 22.93], [-1.93, 7.7, 7.38], [-3.85, 9.63, 9.3], [-3.85, 7.7, 10.41], [-1.93, 9.63, 10.41], [-1.93, 7.71, 11.52], [-3.85, 9.63, 13.42], [-1.93, 7.71, 16.65], [-3.85, 9.63, 18.53], [-3.85, 7.71, 19.7], [-5.78, 1.93, 19.67], [-1.91, 7.71, 20.73], [-3.87, 9.64, 22.79], [-9.63, 3.85, 7.38], [0.0, 1.92, 9.3], [-7.7, 11.56, 10.41], [-9.63, 5.78, 10.41], [-9.63, 3.85, 11.52], [0.0, 1.93, 13.42], [-9.63, 3.85, 16.65], [0.01, 1.93, 18.51], [-11.55, 3.85, 19.66], [-9.63, 5.78, 19.69], [-9.64, 3.85, 20.73], [0.03, 1.89, 22.78], [1.93, 3.85, 7.38], [0.0, 5.78, 9.3], [0.0, 3.85, 10.41], [1.93, 5.78, 10.41], [1.93, 3.85, 11.52], [0.0, 5.78, 13.42], [1.93, 3.85, 16.65], [-0.01, 5.78, 18.51], [0.0, 3.85, 19.66], [1.92, 5.78, 19.63], [1.92, 3.87, 20.72], [-0.01, 5.79, 22.7], [1.93, 7.7, 7.38], [-3.85, 1.92, 9.3], [0.0, 7.7, 10.41], [-1.93, 1.92, 10.41], [1.93, 7.71, 11.52], [-3.85, 1.93, 13.42], [1.93, 7.71, 16.65], [-3.85, 1.93, 18.51], [-0.01, 7.71, 19.65], [-1.92, 1.93, 19.64], [1.92, 7.7, 20.71], [-3.8, 1.96, 22.61], [-0.66, 1.0, 35.82], [-10.76, 4.16, 33.65], [0.72, 1.94, 32.6], [-0.64, 1.0, 31.52], [-10.73, 4.17, 29.43], [-0.63, 1.01, 27.35], [0.73, 1.96, 26.28], [-10.79, 4.22, 25.2], [0.36, 8.45, 35.82], [1.82, 7.76, 33.65], [-2.11, 1.68, 32.6], [0.39, 8.45, 31.52], [1.85, 7.77, 29.43], [0.37, 8.46, 27.36], [-2.11, 1.69, 26.27], [1.82, 7.77, 25.28], [-7.86, 2.8, 35.82], [-2.54, 9.81, 33.65], [-6.47, 3.74, 32.6], [-7.83, 2.8, 31.52], [-2.51, 9.82, 29.42], [-7.84, 2.82, 27.31], [-6.48, 3.74, 26.22], [-2.59, 9.8, 25.19], [-6.83, 10.24, 35.82], [-5.37, 9.56, 33.65], [-9.3, 3.48, 32.6], [-6.81, 10.24, 31.52], [-5.34, 9.57, 29.42], [-6.79, 10.25, 27.31], [-9.31, 3.49, 26.21], [-5.32, 9.57, 25.17], [1.9, 6.13, 35.82], [-8.19, 9.3, 33.65], [3.29, 7.08, 32.6], [1.93, 6.14, 31.52], [-8.15, 9.31, 29.43], [1.94, 6.13, 27.34], [3.3, 7.09, 26.25], [-8.19, 9.33, 25.18], [-0.92, 5.88, 35.82], [0.54, 5.19, 33.65], [0.46, 6.82, 32.6], [-0.9, 5.88, 31.52], [0.57, 5.2, 29.43], [-0.9, 5.87, 27.34], [0.47, 6.83, 26.29], [0.53, 5.23, 25.2], [-2.46, 8.19, 35.82], [-1.0, 7.5, 33.65], [-1.08, 9.13, 32.6], [-2.44, 8.19, 31.52], [-0.98, 7.51, 29.43], [-2.45, 8.19, 27.33], [-1.1, 9.12, 26.23], [-0.97, 7.48, 25.22], [-5.29, 7.93, 35.82], [-3.83, 7.25, 33.65], [-3.91, 8.87, 32.6], [-5.27, 7.93, 31.52], [-3.8, 7.25, 29.42], [-5.27, 7.94, 27.32], [-3.91, 8.87, 26.26], [-3.83, 7.2, 25.21], [-8.11, 7.68, 35.82], [-6.65, 6.99, 33.65], [-6.73, 8.62, 32.6], [-8.09, 7.68, 31.52], [-6.62, 7.0, 29.42], [-8.07, 7.72, 27.33], [-6.72, 8.63, 26.2], [-6.68, 6.96, 25.22], [0.62, 3.57, 35.82], [-9.48, 6.73, 33.65], [2.0, 4.51, 32.6], [0.64, 3.57, 31.52], [-9.45, 6.74, 29.42], [0.64, 3.59, 27.33], [2.01, 4.52, 26.23], [-9.45, 6.74, 25.22], [-2.21, 3.31, 35.82], [-0.74, 2.62, 33.65], [-0.82, 4.25, 32.6], [-2.18, 3.31, 31.52], [-0.71, 2.64, 29.43], [-2.18, 3.31, 27.32], [-0.83, 4.25, 26.22], [-0.74, 2.59, 25.22], [-3.75, 5.62, 35.82], [-2.29, 4.93, 33.65], [-2.36, 6.56, 32.6], [-3.72, 5.62, 31.52], [-2.26, 4.94, 29.43], [-3.72, 5.62, 27.34], [-2.36, 6.56, 26.26], [-2.32, 4.95, 25.2], [-6.57, 5.36, 35.82], [-5.11, 4.68, 33.65], [-5.19, 6.31, 32.6], [-6.55, 5.36, 31.52], [-5.08, 4.68, 29.42], [-6.54, 5.35, 27.34], [-5.2, 6.31, 26.27], [-5.09, 4.71, 25.21], [-9.4, 5.11, 35.82], [-7.94, 4.42, 33.65], [-8.01, 6.05, 32.6], [-9.37, 5.11, 31.52], [-7.91, 4.42, 29.43], [-9.37, 5.09, 27.34], [-8.02, 6.06, 26.31], [-7.94, 4.48, 25.21], [-5.03, 3.05, 35.82], [-3.57, 2.37, 33.65], [-3.65, 3.99, 32.6], [-5.01, 3.05, 31.52], [-3.54, 2.38, 29.43], [-5.02, 3.05, 27.31], [-3.65, 3.98, 26.23], [-3.58, 2.31, 25.19]], "relaxed_positions_A": [[-5.78, 3.85, 7.38], [-7.7, 5.78, 9.3], [-7.7, 3.85, 10.41], [-5.78, 5.78, 10.41], [-5.78, 3.85, 11.52], [-7.71, 5.78, 13.42], [-5.78, 3.85, 16.65], [-7.71, 5.78, 18.55], [-7.71, 3.86, 19.62], [-5.78, 5.78, 19.63], [-5.77, 3.85, 20.67], [-7.67, 5.83, 22.63], [-5.78, 7.7, 7.38], [-7.7, 9.63, 9.3], [-7.7, 7.7, 10.41], [-5.78, 9.63, 10.41], [-5.78, 7.71, 11.52], [-7.71, 9.63, 13.42], [-5.78, 7.71, 16.65], [-7.7, 9.63, 18.53], [-7.7, 7.7, 19.6], [-5.77, 9.63, 19.62], [-5.79, 7.71, 20.68], [-7.78, 9.61, 22.42], [-1.93, 3.85, 7.38], [-3.85, 5.78, 9.3], [-3.85, 3.85, 10.41], [-1.93, 5.78, 10.41], [-1.93, 3.85, 11.52], [-3.85, 5.78, 13.42], [-1.93, 3.85, 16.65], [-3.85, 5.78, 18.55], [-3.86, 3.86, 19.59], [-1.93, 5.78, 19.62], [-1.92, 3.84, 20.64], [-3.85, 5.7, 22.69], [-1.93, 7.7, 7.38], [-3.85, 9.63, 9.3], [-3.85, 7.7, 10.41], [-1.93, 9.63, 10.41], [-1.93, 7.71, 11.52], [-3.85, 9.63, 13.42], [-1.93, 7.71, 16.65], [-3.85, 9.63, 18.56], [-3.86, 7.7, 19.63], [-5.78, 1.93, 19.61], [-1.92, 7.71, 20.67], [-3.84, 9.65, 22.56], [-9.63, 3.85, 7.38], [0.0, 1.92, 9.3], [-7.7, 11.56, 10.41], [-9.63, 5.78, 10.41], [-9.63, 3.85, 11.52], [0.0, 1.93, 13.42], [-9.63, 3.85, 16.65], [0.01, 1.92, 18.53], [-11.54, 3.85, 19.59], [-9.63, 5.78, 19.63], [-9.64, 3.85, 20.68], [-0.03, 1.91, 22.54], [1.93, 3.85, 7.38], [0.0, 5.78, 9.3], [0.0, 3.85, 10.41], [1.93, 5.78, 10.41], [1.93, 3.85, 11.52], [0.0, 5.78, 13.42], [1.93, 3.85, 16.65], [-0.01, 5.78, 18.52], [-0.0, 3.85, 19.57], [1.92, 5.78, 19.54], [1.92, 3.88, 20.64], [0.01, 5.78, 22.49], [1.93, 7.7, 7.38], [-3.85, 1.92, 9.3], [0.0, 7.7, 10.41], [-1.93, 1.92, 10.41], [1.93, 7.71, 11.52], [-3.85, 1.93, 13.42], [1.93, 7.71, 16.65], [-3.86, 1.93, 18.53], [-0.02, 7.71, 19.59], [-1.92, 1.93, 19.56], [1.93, 7.7, 20.63], [-3.8, 1.95, 22.44], [-0.67, 1.0, 35.63], [-10.76, 4.16, 33.46], [0.72, 1.94, 32.4], [-0.64, 1.0, 31.32], [-10.72, 4.16, 29.25], [-0.64, 1.0, 27.18], [0.73, 1.95, 26.12], [-10.76, 4.2, 25.07], [0.36, 8.45, 35.63], [1.82, 7.76, 33.46], [-2.11, 1.68, 32.4], [0.38, 8.45, 31.32], [1.86, 7.76, 29.25], [0.37, 8.45, 27.18], [-2.1, 1.69, 26.1], [1.83, 7.78, 25.11], [-7.86, 2.8, 35.63], [-2.54, 9.82, 33.46], [-6.48, 3.74, 32.4], [-7.84, 2.8, 31.32], [-2.5, 9.82, 29.24], [-7.84, 2.8, 27.15], [-6.47, 3.74, 26.05], [-2.58, 9.79, 25.05], [-6.83, 10.24, 35.63], [-5.37, 9.56, 33.46], [-9.3, 3.48, 32.4], [-6.81, 10.25, 31.32], [-5.32, 9.56, 29.24], [-6.79, 10.25, 27.14], [-9.29, 3.49, 26.06], [-5.33, 9.56, 25.04], [1.9, 6.14, 35.63], [-8.19, 9.3, 33.46], [3.29, 7.08, 32.4], [1.93, 6.14, 31.32], [-8.14, 9.31, 29.24], [1.93, 6.14, 27.16], [3.3, 7.08, 26.08], [-8.17, 9.32, 25.04], [-0.92, 5.88, 35.63], [0.54, 5.19, 33.46], [0.46, 6.82, 32.4], [-0.9, 5.88, 31.32], [0.58, 5.2, 29.25], [-0.9, 5.87, 27.18], [0.47, 6.82, 26.11], [0.52, 5.22, 25.05], [-2.46, 8.19, 35.63], [-1.0, 7.5, 33.46], [-1.08, 9.13, 32.4], [-2.44, 8.19, 31.32], [-0.97, 7.5, 29.25], [-2.45, 8.19, 27.18], [-1.1, 9.12, 26.07], [-1.0, 7.49, 25.1], [-5.29, 7.93, 35.63], [-3.83, 7.25, 33.46], [-3.91, 8.88, 32.4], [-5.27, 7.93, 31.32], [-3.79, 7.25, 29.25], [-5.28, 7.94, 27.16], [-3.91, 8.86, 26.08], [-3.81, 7.19, 25.09], [-8.11, 7.68, 35.63], [-6.65, 6.99, 33.46], [-6.73, 8.62, 32.4], [-8.09, 7.68, 31.32], [-6.61, 7.0, 29.25], [-8.09, 7.7, 27.16], [-6.71, 8.63, 26.04], [-6.67, 6.97, 25.08], [0.62, 3.57, 35.63], [-9.48, 6.73, 33.46], [2.0, 4.51, 32.4], [0.64, 3.57, 31.32], [-9.44, 6.75, 29.24], [0.64, 3.59, 27.15], [2.01, 4.53, 26.05], [-9.46, 6.74, 25.1], [-2.21, 3.31, 35.63], [-0.75, 2.62, 33.46], [-0.82, 4.25, 32.4], [-2.18, 3.31, 31.32], [-0.7, 2.63, 29.24], [-2.19, 3.31, 27.15], [-0.83, 4.25, 26.05], [-0.72, 2.59, 25.07], [-3.75, 5.62, 35.63], [-2.29, 4.93, 33.46], [-2.37, 6.56, 32.4], [-3.73, 5.62, 31.32], [-2.24, 4.93, 29.25], [-3.73, 5.6, 27.18], [-2.36, 6.55, 26.12], [-2.31, 4.95, 25.07], [-6.57, 5.36, 35.63], [-5.11, 4.68, 33.46], [-5.19, 6.31, 32.4], [-6.55, 5.37, 31.32], [-5.07, 4.67, 29.25], [-6.55, 5.36, 27.18], [-5.19, 6.3, 26.11], [-5.09, 4.7, 25.07], [-9.4, 5.11, 35.63], [-7.94, 4.42, 33.46], [-8.02, 6.05, 32.4], [-9.38, 5.11, 31.32], [-7.9, 4.42, 29.25], [-9.38, 5.1, 27.19], [-8.01, 6.06, 26.13], [-7.93, 4.47, 25.07], [-5.03, 3.05, 35.63], [-3.57, 2.37, 33.46], [-3.65, 4.0, 32.4], [-5.01, 3.05, 31.32], [-3.53, 2.38, 29.24], [-5.03, 3.05, 27.14], [-3.65, 3.97, 26.06], [-3.58, 2.32, 25.06]], "largest_force_eV_per_A": 0.058}, "notes_on_the_results": {"warnings": ["In the slab of TmOI, the elements' potentials have shifted from the bulk's by amounts that differ by 0.31 eV, and their mean places its edges."]}, "run_times": ["structure search with the learned potential PET-MAD and D3 (204 atoms): 254 s on 16 vCPUs (AMD EPYC).", "r²SCAN+rVV10 potentials and edges of a bulk crystal in our DFT code (6 atoms): 6 s on 16 vCPUs (AMD EPYC).", "HSE06 band edges of a bulk crystal in our DFT code (6 atoms): 29 s on 16 vCPUs (AMD EPYC).", "r²SCAN+rVV10 relaxation of a slab in our DFT code, 5 runs (84 to 204 atoms): 55 to 1,367 s each on 16 vCPUs (AMD EPYC).", "r²SCAN+rVV10 single point of a slab in our DFT code, 5 runs (84 to 204 atoms): 52 to 671 s each on 16 vCPUs (AMD EPYC)."]}